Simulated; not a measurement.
{"formula": "Tc3Se4F", "space_group": "P-1", "property": "orbital make-up of the electronic states", "method": {"name": "r²SCAN+rVV10, with Löwdin's projections of the states", "program": "our DFT code", "known_error": "In our tests on 61 crystals, our DFT code and VASP agreed within 0.05 eV on a centre and 1 point on a share nine times in ten, but another choice of orbitals often changes a share by 10 to 60% of itself, and typically moves a centre by 0.1 eV, or by 0.3 for an early metal's d and 0.7 for a metal's p."}, "notes": ["Our DFT code projects the states on free atoms' orbitals, made orthogonal by Löwdin's method, and our own script averages over energy, so counts and shares are approximate.", "A shell's centre is the mean energy of the middle 80% of its filled states, over all its element's atoms, and its marks are the means around their 10% and 90% points. Its count includes its share of the bonds, so a formally empty shell has one too.", "What a shell has below the lowest energy that is counted, as in the 2s bands of N, O and F, is left out, so its count can be short.", "Energies are from the valence-band top, and states are counted down to −12 eV. A shell may have gaps between its marks, so its centre is a mean and needn't be a level. Weight in a distant band can pull a mark far out, and the centre too.", "The shares of the highest filled and the lowest empty state are means over any states that are degenerate with them. Those within 0.3 eV can differ, since a flatter band nearby can outweigh that state.", "The rest of the states lies in shells that aren't named, such as most elements' outer s, or in no orbital, as between the atoms. Most metals' empty p shells aren't projected on, so their neighbours' counts and shares take in part of that weight.", "These states are calculated without spin–orbit coupling, which would split Se 4p."], "caution": "The crystal's structure or ground state is in some doubt; see the notes after the results.", "structure": {"cell": {"a": 6.587, "b": 6.606, "c": 8.413, "alpha": 74.03, "beta": 64.3, "gamma": 85.7}, "sites": [["Tc", "2i", 0.1125, 0.2475, 0.4612], ["Tc", "2i", 0.1891, 0.6415, 0.2589], ["Tc", "2i", 0.2157, 0.5335, 0.5747], ["Se", "2i", 0.0856, 0.3548, 0.1627], ["Se", "2i", 0.139, 0.157, 0.7597], ["Se", "2i", 0.2985, 0.905, 0.3775], ["Se", "2i", 0.5028, 0.4172, 0.2921], ["F", "2i", 0.3861, 0.7885, 0.0077]], "relaxed_in": "r²SCAN+rVV10", "starting_structure": "a guess, made by putting other elements into another crystal's structure, and relaxing or resizing it with learned potentials"}, "values": {"filled_shells": {"Tc 4d": {"electrons_per_atom": 5.7, "centre_eV": -3.14, "lower_mark_eV": -5.6, "upper_mark_eV": -1.0}, "Se 4p": {"electrons_per_atom": 4.2, "centre_eV": -3.15, "lower_mark_eV": -5.6, "upper_mark_eV": -0.9}, "F 2p": {"electrons_per_atom": 5.6, "centre_eV": -4.09, "lower_mark_eV": -5.6, "upper_mark_eV": -1.7}}, "shares_within_0.3_eV_of_the_valence_band_top_percent": {"Se 4p": 64, "Tc 4d": 31, "F 2p": 3, "the rest": 3}, "shares_within_0.3_eV_of_the_conduction_band_bottom_percent": {"Tc 4d": 73, "Se 4p": 20, "F 2p": 1, "the rest": 5}, "shares_of_the_highest_filled_state_percent": {"Se 4p": 75, "Tc 4d": 19, "F 2p": 4, "the rest": 2}, "shares_of_the_lowest_empty_state_percent": {"Tc 4d": 88, "Se 4p": 5, "F 2p": 1, "the rest": 6}}, "ground_state": {"method": "r²SCAN+rVV10", "program": "our DFT code", "energy_above_hull_meV_per_atom": 0, "magnetic_order": "none"}, "notes_on_the_results": {"notes": ["The remaining notes are on the crystal's structure and ground state.", "At its size, the gap in r²SCAN+rVV10 is typically 20 to 40% too narrow, by our tests, and can be under half the real one."]}, "run_times": {"this_property": ["Our DFT code, r²SCAN+rVV10 single point with density of states (16 atoms, 100 k-points, 648-point k-mesh for the density of states): 3.1 min on 16 vCPUs (Intel Xeon)."]}}